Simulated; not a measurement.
{"formula": "YPt5Sb", "space_group": "P4/mmm", "property": "plasma frequency and Fermi velocity", "method": {"name": "r²SCAN", "program": "The DFT code and BoltzTraP2 26.3.1", "known_error": "In our tests on 28 metals, its plasma frequencies missed the measured ones by 13% in the median and were mostly too high, most of all in the magnets Fe and FeSn, at 1.7 and 2.6 times the measured."}, "notes": ["BoltzTraP2 interpolated the bands from 385 irreducible k-points. The sums over the Fermi surface are at 300 K, without spin–orbit coupling. The plasma frequency is Drude's, unscreened. All electrons are taken to have one mean free path λ, which isn't calculated. Correlations that make electrons heavier are left out."], "values": {"plasma_frequency_eV": 2.77, "rms_fermi_velocity_1e5_m_per_s": 6.14, "resistivity_times_mean_free_path_1e-16_ohm_m2": 44.0, "lowest_plasma_frequency_eV": 2.5, "highest_plasma_frequency_eV": 3.25, "resistivity_times_mean_free_path_along_best_axis_1e-16_ohm_m2": 33.8, "resistivity_times_mean_free_path_along_worst_axis_1e-16_ohm_m2": 51.9}, "structure": {"cell": {"a": 4.105, "c": 7.527}, "sites": [["Y", "1a", 0, 0, 0], ["Pt", "1c", 0.5, 0.5, 0], ["Pt", "4i", 0, 0.5, 0.2722], ["Sb", "1d", 0.5, 0.5, 0.5]], "relaxed_in": "r²SCAN", "starting_structure": "a guess, made by putting other elements into another crystal's structure, and relaxing or resizing it with learned potentials"}, "ground_state": {"method": "r²SCAN", "program": "dft", "energy_above_hull_meV_per_atom": 0, "magnetic_order": "none"}, "notes_on_the_results": {"notes": ["The plasma frequency is 2.50 eV in the ab plane and 3.25 along c, with a root mean square of 2.77. On their own k-mesh, these sums have 0.14 states per eV and atom at the Fermi level.", "The resistivity times λ is 51.9 × 10⁻¹⁶ Ω m² in the ab plane and 33.8 along c, with a harmonic mean of 44.0."]}, "run_times": {"this_property": ["r²SCAN single point with band energies, 2 runs (7 atoms, 384 k-points): 11 s (bands at 72 k-points) and 19 s (bands at 160 k-points) on 4 vCPUs (AMD EPYC).", "r²SCAN single point with band energies, 3 runs (7 atoms, 384 k-points): from 10 s (bands at 385 k-points) to 16 s (bands at 320 k-points) on 16 vCPUs (AMD EPYC), summing to 41 s.", "BoltzTraP2, band interpolation and Boltzmann transport, 3 runs (7 atoms, 5 bands): from 6 s (160 irreducible k-points) to 8 s (385 irreducible k-points) on 4 vCPUs (AMD EPYC), summing to 21 s.", "Together these used 14 vCPU-minutes."]}}